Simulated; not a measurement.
{"property": "nucleation of a metal on a surface: a small cluster, flat against heaped", "metal": "Cu", "atoms": 2, "substrate": "TiN(111), with a full layer of NH in the places of the next N", "series": ["Cu clusters on TiN(111), with a full layer of NH in the places of the next N, by the number of atoms", "Clusters of 2 atoms on TiN(111), with a full layer of NH in the places of the next N, by the metal", "Clusters of 2 Cu atoms, by the substrate"], "slab": "The slab was cut from the bulk crystal, with 7 atomic layers, of which 4 are Ti. The lowest 3 are held at the bulk's places. A held layer of O covers its back. Its cell has 120 atoms. The full, ordered layer is an idealised ending.", "method": "Plane-wave PAW DFT, with a dipole correction, a 3×3 k-mesh and 0.15 eV of Gaussian smearing, from which the energies are extrapolated to none. r²SCAN+rVV10 (cutoff 570 eV) chose the structures. RPBE (510 eV) and PBEsol (510 eV) relaxed those again wherever they give a value, with no wider search. All are on r²SCAN+rVV10's lattice. In the DFT code each final energy had a search for lower electronic states with collinear spins, which doesn't try every magnetic order. There is no spin–orbit, zero-point or thermal term, and no vibrations were calculated. The free atom is in each method's lowest state, which needn't be the real atom's.", "search": "The learned potentials PET-MAD-S v1.6.0 and PET-OMat-S v1.0.0 (with D3) and a third one relaxed 422 random, grown and altered starts, some of them as deep as the lone adatom, and any that split or came within 4.3 Å of its periodic image was dropped. r²SCAN+rVV10 at 450 eV on a 2×2 k-mesh shifted off Γ began to relax 14 of their low structures, and went on with 9, of which 3 had the full settings. A potential also chose some of the relaxations' steps, but every structure here ends on DFT's own forces (at most 0.06 eV/Å, or 0.08 in the other relaxed methods).", "definitions": "A cluster is heaped if an atom sits on top of others, or stands over 1.2 Å above one and clearly further from the slab, so an upright one counts. Any other is called flat, and can be tilted, puckered or even three-dimensional. Either may be a saddle. One under which a bond of the slab has parted counts apart, as reacted. Reactions, alloying and defects weren't searched for. But for their difference, the energies are of the lower of flat and heaped, and a positive binding is a gain.", "known_errors": "This method missed our own marks against measurements. In r²SCAN+rVV10, dimers' binding on metals had a median error of 47% (0.09 eV; always guessing the measured median gives 34%), too strong in 6 of 14, with the right sign in 10 of 11 changes over 0.1 eV. Lone atoms' binding, nearly all on metals, had a median error of 26% (0.53 eV; always guessing the measured median gives 15%), too strong in 21 of 26, with the right sign in 48 of 62 changes over 0.1 eV. Whether the flat cluster of six is the lower gave the observed wetting in 50 of 59 pairs, and wrongly said 'wets' in 9 and 'does not wet' in 0, while guessing that metals alone are wetted gets 50. No nitride, silica or passivated face was among these. A search of twice the effort from another seed, on 25 random pairs of this sort, ended over 0.1 eV lower for 8 of 129 structures and as much higher for 1 (by at most 1.2 eV, or 11% of that one's binding against free atoms). It found 6 forms that the first hadn't, and missed 3. With a denser mesh (and a metal one layer thicker) or a wider sheet, the binding per atom of 12 clusters of four against free atoms moved by at most 0.09 eV (2%). Heaped less flat moved by at most 0.11 eV (10% of its mean size), but for one case whose new search missed the lowest heap, by 2.0 eV.", "doubts": ["Some of these results are doubtful; see the notes after them."], "energies_eV": {"heaped less flat, for the whole cluster (positive if flat is lower)": {"r²SCAN+rVV10": 0.04, "RPBE": -0.59, "PBEsol": 0.44}, "binding per atom, against lone adatoms": {"r²SCAN+rVV10": 0.05, "RPBE": 0.35, "PBEsol": 0.04}, "binding of the last atom, against a lone adatom": {"r²SCAN+rVV10": 0.1, "RPBE": 0.7, "PBEsol": 0.07}, "energy per atom over the bulk metal": {"r²SCAN+rVV10": 2.01, "RPBE": 1.66, "PBEsol": 1.68}, "binding per atom, against free atoms": {"r²SCAN+rVV10": 2.13, "RPBE": 1.38, "PBEsol": 2.4}}, "agreement_on_the_sign": {"heaped less flat, for the whole cluster (positive if flat is lower)": "the methods disagree", "binding per atom, against lone adatoms": "too close to tell, as a value is within 0.04 eV of zero"}, "structures_in_r²SCAN+rVV10": {"surface_cell_ang": [[10.35, 0.0], [-5.17, 8.96]], "flat": {"shape": "a line", "raised_atoms": 0, "distances_between_neighbours_ang": [2.55], "each_atom's_nearest_in_the_slab_ang": ["N 1.90, N 1.93, N 2.10", "N 1.90, N 1.93, N 2.10"], "heights_over_the_clean_slab's_highest_atom_but_H_ang": [0.86, 0.86], "largest_move_of_a_slab_atom_but_H_ang": 0.63, "bader_charge_e": 1.04, "atoms'_Hirshfeld_moments_muB": [0.0, 0.0], "moment_of_the_cell_muB": 0.0, "work_function_eV": 2.47, "binding_within_the_cluster_lifted_off_and_frozen_eV": 1.86, "binding_of_that_frozen_cluster_to_the_slab_eV": 2.4, "distance_to_its_periodic_image_ang": 8.2, "atoms_from_its_middle_ang": ["Cu -1.11 -0.64 0.00", "Cu 1.11 0.64 0.00"], "nearest_slab_atoms_ang": ["N -0.67 1.16 -0.43", "N 2.19 -0.77 -0.76", "N -0.43 -2.28 -0.76", "N -3.05 -0.73 -0.78", "N 2.16 2.28 -0.78", "H 2.43 -1.28 0.08", "H -0.10 -2.74 0.08", "H -3.48 -0.74 0.14", "H 2.38 2.65 0.14", "H -1.06 1.84 0.21", "Ti 0.49 -0.85 -2.03", "Ti 0.39 2.32 -1.91", "Ti -2.20 0.82 -1.91", "Ti -2.17 -2.24 -1.90", "Ti 3.03 0.76 -1.90", "N 1.28 0.76 -3.11", "N -1.29 -0.73 -3.11"]}, "heaped": {"shape": "a line", "raised_atoms": 1, "distances_between_neighbours_ang": [2.24], "each_atom's_nearest_in_the_slab_ang": ["H 3.22", "N 2.07, N 2.07, N 2.08, H 2.17, H 2.17, H 2.17"], "heights_over_the_clean_slab's_highest_atom_but_H_ang": [3.38, 1.14], "largest_move_of_a_slab_atom_but_H_ang": 0.05, "bader_charge_e": 0.08, "atoms'_Hirshfeld_moments_muB": [0.0, 0.0], "moment_of_the_cell_muB": 0.0, "work_function_eV": 3.87, "binding_within_the_cluster_lifted_off_and_frozen_eV": 2.24, "binding_of_that_frozen_cluster_to_the_slab_eV": 1.98, "distance_to_its_periodic_image_ang": 10.3, "atoms_from_its_middle_ang": ["Cu -0.01 -0.01 1.12", "Cu 0.01 0.01 -1.12"], "nearest_slab_atoms_ang": ["N 0.88 1.52 -2.22", "N 0.88 -1.52 -2.22", "N -1.75 0.00 -2.22", "H -2.16 0.00 -1.28", "H 1.08 -1.87 -1.28", "H 1.09 1.88 -1.28", "Ti 1.74 0.00 -3.31", "Ti -0.86 1.50 -3.31", "Ti -0.86 -1.50 -3.31"]}}, "lone_adatom": {"binding_against_the_free_atom_eV": {"r²SCAN+rVV10": 2.08, "RPBE": 1.03, "PBEsol": 2.36}, "in_r²SCAN+rVV10": {"each_atom's_nearest_in_the_slab_ang": ["N 1.94, N 1.94, N 1.94"], "heights_over_the_clean_slab's_highest_atom_but_H_ang": [0.87], "largest_move_of_a_slab_atom_but_H_ang": 0.11, "bader_charge_e": 0.58, "atoms'_Hirshfeld_moments_muB": [0.0], "moment_of_the_cell_muB": 0.0, "work_function_eV": 2.42}}, "free_atom's_unpaired_electrons": {"r²SCAN+rVV10": 1.0, "RPBE": 1.0, "PBEsol": 1.0}, "bulk_metal_cohesive_energy_eV": {"r²SCAN+rVV10": 4.14, "RPBE": 3.04, "PBEsol": 4.08}, "clean_slab_in_r²SCAN+rVV10": {"work_function_eV": 2.51}, "notes_on_the_results": {"doubts": ["The lone adatom is only metastable. A separate search found one that stretches or opens a bond of the surface, and is more strongly bound by 0.40 eV in r²SCAN+rVV10 (16% of its binding) and 0.56 eV in RPBE (35% of its binding)."]}, "run_times": ["relaxations with a learned potential, and not DFT, 5 runs (121 to 122 atoms): 1 to 15 s each on one shared H100.", "search for a cluster's structures on the learned potential PET-MAD-S v1.6.0, 2 runs (121 to 122 atoms): 248 to 714 s each on 8 vCPUs (AMD EPYC).", "search for a cluster's structures on the learned potential PET-OMat-S v1.0.0, 2 runs (121 to 122 atoms): 228 to 704 s each on 8 vCPUs (AMD EPYC).", "r²SCAN+rVV10 points of a first look at a cluster (first steps chosen on PET-MAD-S v1.6.0, corrected to them), in the DFT code, 11 runs (121 to 122 atoms): 102 to 351 s each on 8 vCPUs (AMD EPYC, Intel Xeon).", "r²SCAN+rVV10 points of a first look at a cluster (first steps chosen on PET-OMat-S v1.0.0, corrected to them), in the DFT code, 4 runs (121 to 122 atoms): 147 to 249 s each on 8 vCPUs (Intel Xeon).", "r²SCAN+rVV10 points of a first look at a cluster, in the DFT code, 4 runs (121 to 122 atoms): 167 to 221 s each on 8 vCPUs (Intel Xeon).", "r²SCAN+rVV10 points that relax a cluster (first steps chosen on PET-MAD-S v1.6.0, corrected to them), in the DFT code, 3 runs (122 atoms): 229 to 294 s each on 8 vCPUs (Intel Xeon).", "r²SCAN+rVV10 points that relax a cluster, with the search for lower states (first steps chosen on PET-OMat-S v1.0.0, corrected to them), in the DFT code, 3 runs (121 to 122 atoms): 545 to 619 s each on 32 vCPUs (Intel Xeon).", "r²SCAN+rVV10 points that relax a cluster, with the search for lower states (first steps chosen on PET-MAD-S v1.6.0, corrected to them), in the DFT code (122 atoms): 741 s on 32 vCPUs (AMD EPYC).", "r²SCAN+rVV10 points that relax a cluster, with the search for lower states, in the DFT code, 3 runs (121 to 122 atoms): 470 to 2,712 s each on 32 vCPUs (AMD EPYC, Intel Xeon).", "search for a cluster's structures at the lone adatom's depth, on the learned potential PET-MAD-S v1.6.0, 2 runs (122 atoms): 72 to 78 s each on 16 vCPUs (Intel Xeon).", "search for a cluster's structures at the lone adatom's depth, on the learned potential PET-OMat-S v1.0.0, 2 runs (122 atoms): 74 to 100 s each on 16 vCPUs (AMD EPYC, Intel Xeon).", "r²SCAN+rVV10 points of a first look at a cluster (first steps chosen on PET-MAD-S v1.6.0, corrected to them), in the DFT code (122 atoms): 26 s on one H100.", "r²SCAN+rVV10 points of a first look at a cluster (first steps chosen on PET-OMat-S v1.0.0, corrected to them), in the DFT code (122 atoms): 20 s on one H100.", "RPBE points that relax a cluster, with the search for lower states (first steps chosen on PET-OMat-S v1.0.0, corrected to them), in the DFT code (122 atoms): 181 s on 32 vCPUs (AMD EPYC).", "PBEsol points that relax a cluster, with the search for lower states (first steps chosen on PET-OMat-S v1.0.0, corrected to them), in the DFT code (122 atoms): 278 s on 32 vCPUs (AMD EPYC).", "r²SCAN+rVV10 single points of a cluster lifted off its slab, with the search for lower states, in the DFT code, 2 runs (2 atoms): 61 to 62 s each on 8 vCPUs (AMD EPYC, Intel Xeon).", "RPBE points that relax a cluster, with the search for lower states, in the DFT code, 3 runs (121 to 122 atoms): 245 to 648 s each on 32 vCPUs (AMD EPYC, Intel Xeon).", "PBEsol points that relax a cluster, with the search for lower states, in the DFT code, 3 runs (121 to 122 atoms): 272 to 517 s each on 32 vCPUs (AMD EPYC, Intel Xeon).", "r²SCAN+rVV10 relaxation of a clean slab (120 atoms): 692 s on 16 vCPUs (AMD EPYC).", "test of whether clusters break a slab's bonds, on the learned potential PET-MAD-S v1.6.0 (124 atoms): 153 s on 4 vCPUs (Intel Xeon).", "test of whether clusters break a slab's bonds, on the learned potential PET-OMat-S v1.0.0 (124 atoms): 183 s on 4 vCPUs (Intel Xeon).", "drawing of a cluster's random starts, 14 runs (121 to 126 atoms): 2 to 3 s each on 4 vCPUs (AMD EPYC).", "RPBE relaxation of a clean slab, 2 runs (120 atoms): 38 to 334 s each on 16 vCPUs (AMD EPYC).", "PBEsol relaxation of a clean slab, 2 runs (120 atoms): 32 to 488 s each on 16 vCPUs (AMD EPYC).", "r²SCAN+rVV10 points of a first look at a cluster, in the DFT code, 2 runs (121 atoms): 145 to 270 s each on 16 vCPUs (AMD EPYC, Intel Xeon).", "r²SCAN+rVV10 points of a first look at a cluster (first steps chosen on PET-MAD-S v1.6.0, corrected to them), in the DFT code, 4 runs (121 atoms): 132 to 249 s each on 16 vCPUs (AMD EPYC, Intel Xeon).", "r²SCAN+rVV10 points of a first look at a cluster (first steps chosen on PET-OMat-S v1.0.0, corrected to them), in the DFT code (121 atoms): 208 s on 16 vCPUs (Intel Xeon).", "r²SCAN+rVV10 single point of a clean slab, with the search for lower states, in the DFT code (120 atoms): 628 s on 16 vCPUs (AMD EPYC).", "r²SCAN+rVV10 states of a free atom in the DFT code (1 atoms): 40 s on 8 vCPUs (AMD EPYC).", "r²SCAN+rVV10 relaxation of a bulk metal in the DFT code (1 atoms): 10 s on 8 vCPUs (AMD EPYC).", "RPBE single point of a clean slab, with the search for lower states, in the DFT code (120 atoms): 284 s on 16 vCPUs (AMD EPYC).", "RPBE states of a free atom in the DFT code (1 atoms): 12 s on 8 vCPUs (AMD EPYC).", "RPBE relaxation of a bulk metal in the DFT code (1 atoms): 8 s on 8 vCPUs (AMD EPYC).", "PBEsol single point of a clean slab, with the search for lower states, in the DFT code (120 atoms): 279 s on 16 vCPUs (AMD EPYC).", "PBEsol states of a free atom in the DFT code (1 atoms): 11 s on 8 vCPUs (AMD EPYC).", "PBEsol relaxation of a bulk metal in the DFT code (1 atoms): 8 s on 8 vCPUs (AMD EPYC)."]}